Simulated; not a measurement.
{"film": "amorphous InGaZnO₄ (cooled at 270 K/ps)", "defect": "one added O", "series": "Added O atoms in amorphous InGaZnO₄ (cooled at 270 K/ps), from site to site", "method": "Plane-wave PAW DFT in our DFT code, at the one k-point (¼, ¼, ¼) and at the film's own fixed lattice. r²SCAN found the structures, with the middle of a smooth cutoff at 330 eV in the searches and then at 540 eV. HSE06, DD-PBE0 and HISS are single points at those structures, at 510 eV. DD-PBE0 has 1/ε∞ = 0.279 of exact exchange, by the film's calculated ε∞, and HISS is a double range-separated hybrid. An even number of electrons was relaxed without spin, and then tested for a lower magnetic state in r²SCAN, but in the hybrids only at a peroxide's saddles with a narrow gap. \"HSE06, relaxed\" is no single point, but has each structure converged again in HSE06. At each charge DFT relaxed starting structures about the site. Where a first round of those gave a form of the wanted sort, with an even number of electrons, a learned potential proposed more. The lowest form of that sort was taken, which needn't be the lowest in the cell. Where hops were searched, it then settled, step by step, into any lower minimum that it reaches with its charge kept, either over less than 0.2 eV or, if that minimum is no hop away, by a way no higher than its lowest hop. The film wasn't annealed about it. At −2 the added O is an oxide ion like the rest, and is taken to be the one that is left over when all O are matched to the perfect film's sites by the least movement. At 0 two O are bonded, as a peroxide. The first starts lay within about 3.5 Å of the chosen O, and were followed wherever they relaxed to. The charge −1, which has one hole within 4.2 Å of the added O, was searched from their forms. A single hole counts as trapped if two atoms have at least 0.45 of its spin in r²SCAN, by Hirshfeld's moments. r²SCAN tends to spread a hole, and to distort the film too little about it. It may find none where a hybrid would, and the hybrids' single points may bind one too weakly. That, or a missed form, would make the correlation energy U too low. So a hole was also relaxed in HSE06 directly, with the metals pushed back from one O near the defect, and the spin set there. It began from r²SCAN's lowest minimum, or from the form with no hole, and r²SCAN's starts may include its result. In \"HSE06, relaxed\", levels and comparisons between sites take the lower of the two forms, unless that hole went over 4.2 Å away. Where it's over 0.1 eV the lower, those comparisons leave out the other methods' values that involve this charge, as a film's means always do. They leave out those values in every method where HSE06's hole didn't stay at the defect, and r²SCAN's lies over 0.2 eV above one that spread or went elsewhere. A hop moves the defect by over 1.5 Å, or changes which anions are bonded to each other. It keeps its charge all the way, and in r²SCAN has a barrier back of at least 0.15 eV. Ways on which the charge leaves for a band weren't aimed at, and don't count. An oxide ion often moves by pushing on the next, so any O within 3 Å of it may make that move. But where the spare's own place moves no more than 1.5 Å, it's called a rearrangement, and isn't ranked among the ion's hops. A peroxide's paths were searched without spin, so a lower one on which its two holes part would be missed. A hop's barrier is r²SCAN's highest saddle over the start, with no zero-point energy or correction for images. Where it has several, those within 0.1 eV of that one were tested too, and some lower ones, as where its prefactor is large. So was every saddle at which a peroxide's bond is over 1.6 Å long, or shared with a third O, as the hybrids raise those. Its rate adds the waiting time over any of them that lengthens the wait by a quarter or more in some method. An untested one may still be the slowest. A rate is along that one way, and counts no time in any minimum but the start. A hop's end may fall further. A single hop may be undone, so these aren't the activation energies of diffusion. Climbing-image nudged elastic bands (NEBs) ran towards the likeliest neighbouring minima. A saddle was sought at each hump, and any that converged was relaxed down both sides, until saddles, or NEBs with no hump, joined the two ends, or a few rounds had run. The lowest hops found are given, with each sort of end in turn. Rates are from harmonic transition-state theory with quantum modes and no thermal expansion, times Skodje and Truhlar's tunnelling factor for a parabolic barrier. A prefactor is one saddle's rate divided by exp(−barrier/kT), so it includes the zero-point energy, which the barrier leaves out. Every method's rate has r²SCAN's prefactor, in which any other mode within 15 cm⁻¹ of zero counts as 15. The modes are the whole cell's, at the lower cutoff. Structures and charges are r²SCAN's. A way that was still unjoined after a few rounds of NEBs was dropped, unless those put it under every joined hop, in which case more were run. In, Ga and Zn count as bonded to O, F or N within 2.65, 2.35 and 2.5 Å, and to Cl within 0.35 more. Two anions are bonded within 2.1 Å, or 2.3 with Cl. A metal's count of O leaves out an added O₂. Its bond to O is broken or made if it passes that length by 0.15 Å on both sides.", "film's_making": "The film is modelled by 8 cubic, periodic and stoichiometric cells of 168 atoms, with no surface and no hydrogen of their own. A learned potential cooled each from a melt, at 270 K/ps from 1,900 to 700 K, at no pressure. r²SCAN relaxed the cells to zero pressure, though a cube keeps a shear stress of about 1 GPa, and aged them: it put a vacancy (neutral, and +2) or a proton at each O, or a hydride beside each metal atom, relaxed, undid that and relaxed again, and kept any form that was over 0.04 eV lower with no O–O or metal–metal bond. A wider search can still find lower ones. A sputtered or ALD film isn't made so, and its structure may differ.", "known_errors": "At 14 sites of seven such defects in two compositions, r²SCAN's search was repeated with about twice the starts and paths. Two, of F and Cl in an O's place, found lower starts and hadn't ended. Of the others' 14 lowest barriers, eight stayed within 0.05 eV, and six fell, by 3 to 23%, so a lower hop is often missed. Converged again in cells four times as large, in r²SCAN at the lower cutoff, 13 barriers moved by 0.06 eV (root mean square; 4% of their mean), and one of them by about 20%. Another, which moves 26 atoms, didn't converge there. At the same structures, 94 r²SCAN barriers, none of them O₂'s, differed in VASP by 0.05 eV (root mean square; 4% of their mean), and the oxide ion's by 9%. Against the RPA at the same structures, 131 barriers of F, Cl, N₂ and the oxide ion differed by 8% in r²SCAN, 4% in HSE06, 5% in DD-PBE0 and 14% in HISS (root mean squares, over their mean of 1.3 eV). But 31 of a peroxide were on average 5% under the RPA's in r²SCAN, and 28% over it in HSE06, 33% in DD-PBE0 and 55% in HISS. These defects' prefactors weren't tested, and nor was the harmonic approximation.", "lab_check": "We know of no measured barrier or rate that is surely this defect's, so these values are unchecked.", "cell": {"atoms": "In24 Ga24 Zn24 O96", "side_Å": 13.01, "film's_density_g/cm³": 5.75}, "site": "cell 3, site 101, an O that was chosen at random, apart from its cell's others", "charges": [{"charge": "−2", "start": {"it_is": "an oxide ion", "its_anions": [{"atom": "O", "its_metals_(and_how_many_O_each_has)": "Ga at 1.85 Å (4 O), Ga at 2.00 Å (5 O), Ga at 2.07 Å (5 O), In at 2.34 Å (5 O)", "Bader_charge_e": -1.34}]}, "other_charges'_lowest_forms,_with_electrons_at_the_conduction_edge": {"0": {"away_Å": 4.4, "over_this_start,_with_that_move_but_no_barrier_eV": {"r²SCAN": 2.28, "HSE06": 2.62, "DD-PBE0": 3.45, "HISS": 3.42, "HSE06, relaxed": 2.69}}, "−1": {"away_Å": 0.5, "over_this_start,_with_that_move_but_no_barrier_eV": {"r²SCAN": 1.48, "HSE06": 1.91, "DD-PBE0": 2.32, "HISS": 2.35, "HSE06, relaxed": 1.91}}}, "search": "22 relaxations at neighbouring places, 18 NEBs and 19 saddles, some of which may be the same", "hops": [{"hop": "the spare oxide ion moves on", "the_spare's_place_moves,_whichever_O_takes_it,_by_Å": 3.53, "saddles_on_the_way": 2, "film's_change": {"furthest_move": "O by 1.75 Å", "move_over_0.5_Å": "5 O, 2 Ga and 1 Zn", "bonds_broken": "1 In–O, 2 Ga–O and 1 Zn–O", "bonds_made": "1 In–O, 2 Ga–O and 3 Zn–O"}, "saddle": {"its_unstable_mode_moves_most": "Ga", "moving_O's_metals": "Ga at 1.92 Å (5 O), Ga at 1.93 Å (4 O), In at 2.43 Å (5 O)", "atoms_within_3.5_Å_of_the_moving_O_xyz": "O 0.00 0.00 0.00; Ga 0.44 0.44 1.81; Ga -0.30 -1.88 0.31; In 1.97 -0.35 -1.37; Ga -2.31 0.68 -0.55; O 1.29 -2.18 -0.57; O -0.42 -1.48 2.12; O -1.41 2.17 -0.96; O 1.57 1.94 1.46; O -0.83 1.85 2.19; O -2.95 -0.02 0.98; O 1.17 0.84 -2.87; O -1.77 -2.68 -0.41; O -2.81 -0.32 -2.04", "imaginary_wavenumber_cm⁻¹": 133}, "end": {"it_is": "an oxide ion", "its_anions": [{"atom": "O", "its_metals_(and_how_many_O_each_has)": "Ga at 1.82 Å (5 O), Ga at 1.91 Å (5 O), Ga at 2.02 Å (5 O)", "Bader_charge_e": -1.33}]}, "end_over_the_start_eV": {"r²SCAN": 1.33, "HSE06": 1.39, "DD-PBE0": 1.39, "HISS": 1.49, "HSE06, relaxed": 1.38}, "barrier_eV": {"r²SCAN": 1.49, "HSE06": 1.56, "DD-PBE0": 1.57, "HISS": 1.7, "HSE06, relaxed": 1.55}, "barrier's_range_across_methods": {"eV": 0.21, "percent_of_their_mean": 13}, "zero-point_change_eV": -0.02, "rates": {"100 °C": {"prefactor_THz": 19.0, "log10_of_the_rate_per_second": {"r²SCAN": -6.8, "HSE06": -7.8, "DD-PBE0": -7.9, "HISS": -9.7, "HSE06, relaxed": -7.7}, "range_in_decades": 2.9}, "250 °C": {"prefactor_THz": 19.0, "log10_of_the_rate_per_second": {"r²SCAN": -1.0, "HSE06": -1.8, "DD-PBE0": -1.8, "HISS": -3.1, "HSE06, relaxed": -1.7}, "range_in_decades": 2.0}, "400 °C": {"prefactor_THz": 19.0, "log10_of_the_rate_per_second": {"r²SCAN": 2.2, "HSE06": 1.6, "DD-PBE0": 1.5, "HISS": 0.6, "HSE06, relaxed": 1.6}, "range_in_decades": 1.6}}}, {"hop": "the spare oxide ion moves on", "the_spare's_place_moves,_whichever_O_takes_it,_by_Å": 3.34, "saddles_on_the_way": 2, "film's_change": {"furthest_move": "O by 3.34 Å", "move_over_0.5_Å": "3 O, 4 In and 1 Ga", "bonds_broken": "3 In–O and 3 Ga–O", "bonds_made": "2 In–O and 1 Ga–O"}, "saddle": {"its_unstable_mode_moves_most": "O", "moving_O's_metals": "In at 2.06 Å (5 O), In at 2.08 Å (5 O)", "atoms_within_3.5_Å_of_the_moving_O_xyz": "O 0.00 0.00 0.00; In -1.44 1.41 -0.42; In 1.62 0.41 1.24; O -1.71 0.47 -2.32; O 1.80 2.34 0.47; In -0.11 -0.79 -2.91; O -2.68 0.75 1.28; O 1.18 -1.03 2.70; O -2.64 -1.83 0.06; O -0.55 3.15 -1.14; Ga -2.85 -1.05 1.64", "imaginary_wavenumber_cm⁻¹": 56}, "end": {"it_is": "an oxide ion", "its_anions": [{"atom": "O", "its_metals_(and_how_many_O_each_has)": "In at 2.15 Å (5 O), In at 2.15 Å (5 O), In at 2.20 Å (5 O)", "Bader_charge_e": -1.28}]}, "end_over_the_start_eV": {"r²SCAN": 1.28, "HSE06": 1.31, "DD-PBE0": 1.36, "HISS": 1.44, "HSE06, relaxed": 1.27}, "barrier_eV": {"r²SCAN": 1.52, "HSE06": 1.53, "DD-PBE0": 1.55, "HISS": 1.59, "HSE06, relaxed": 1.52}, "barrier's_range_across_methods": {"eV": 0.07, "percent_of_their_mean": 4}, "zero-point_change_eV": -0.04, "rates": {"100 °C": {"prefactor_THz": 170.0, "log10_of_the_rate_per_second": {"r²SCAN": -6.3, "HSE06": -6.4, "DD-PBE0": -6.8, "HISS": -7.2, "HSE06, relaxed": -6.3}, "range_in_decades": 0.9}, "250 °C": {"prefactor_THz": 170.0, "log10_of_the_rate_per_second": {"r²SCAN": -0.4, "HSE06": -0.5, "DD-PBE0": -0.7, "HISS": -1.1, "HSE06, relaxed": -0.4}, "range_in_decades": 0.6}, "400 °C": {"prefactor_THz": 170.0, "log10_of_the_rate_per_second": {"r²SCAN": 2.8, "HSE06": 2.8, "DD-PBE0": 2.6, "HISS": 2.3, "HSE06, relaxed": 2.8}, "range_in_decades": 0.5}}}], "barriers_of_the_other_hops_that_were_found,_in_r²SCAN_at_the_lower_cutoff_eV": [1.85, 1.99, 2.41], "notes": ["In r²SCAN, another charge's lowest form lies under the top of every hop that was found, so it may sooner change its charge. Doing so in place may take more."]}, {"charge": "0", "start": {"it_is": "a peroxide ion", "bonds": ["O–O at 1.482 Å"], "its_anions": [{"atom": "O", "its_metals_(and_how_many_O_each_has)": "Ga at 1.98 Å (4 O), Ga at 2.12 Å (5 O)", "Bader_charge_e": -0.74}, {"atom": "O", "its_metals_(and_how_many_O_each_has)": "In at 2.09 Å (5 O), In at 2.22 Å (7 O)", "Bader_charge_e": -0.68}]}, "other_charges'_lowest_forms,_with_electrons_at_the_conduction_edge": {"−1": {"away_Å": 4.7, "over_this_start,_with_that_move_but_no_barrier_eV": {"r²SCAN": -0.8, "HSE06": -0.71, "DD-PBE0": -1.13, "HISS": -1.07, "HSE06, relaxed": -0.77}}, "−2": {"away_Å": 4.4, "over_this_start,_with_that_move_but_no_barrier_eV": {"r²SCAN": -2.28, "HSE06": -2.62, "DD-PBE0": -3.45, "HISS": -3.42, "HSE06, relaxed": -2.69}}}, "search": "36 relaxations at neighbouring places, 22 NEBs and 23 saddles, some of which may be the same", "hops": [{"hop": "the O–O bond passes to another pair of O", "saddles_on_the_way": 1, "film's_change": {"furthest_move": "O by 1.51 Å", "move_over_0.5_Å": "1 O and 1 In", "bonds_broken": "1 In–O"}, "saddle": {"its_unstable_mode_moves_most": "O", "bonds": ["O–O at 2.010 Å", "O–O at 1.953 Å"], "its_anions": [{"atom": "O", "its_metals_(and_how_many_O_each_has)": "Ga at 1.95 Å (4 O), Ga at 2.12 Å (5 O), In at 2.19 Å (6 O)", "Bader_charge_e": -1.06}, {"atom": "O", "its_metals_(and_how_many_O_each_has)": "Ga at 1.92 Å (4 O), Zn at 1.96 Å (4 O), Zn at 2.01 Å (4 O)", "Bader_charge_e": -1.06}, {"atom": "O", "its_metals_(and_how_many_O_each_has)": "In at 2.09 Å (6 O), In at 2.20 Å (6 O)", "Bader_charge_e": -0.65}], "moving_O's_metals": "In at 2.09 Å (6 O), In at 2.20 Å (6 O)", "atoms_within_3.5_Å_of_the_moving_O_xyz": "O 0.00 0.00 0.00; O 1.62 0.16 -1.07; O -1.55 0.06 1.28; In 1.35 -0.04 1.59; In -1.90 -0.87 -0.67; Zn 0.46 0.11 -2.71; O 0.52 1.92 1.90; O -0.99 -1.16 -2.47; O 0.26 -1.78 2.33; Ga -1.20 1.63 2.38; O -0.30 1.84 -2.73; O -2.92 0.99 -1.21; Zn 2.46 1.94 -1.11; O 2.99 -1.38 0.86; O -1.66 -2.99 -0.03; Ga 3.24 -0.87 -0.89", "imaginary_wavenumber_cm⁻¹": 322}, "end": {"it_is": "a peroxide ion", "bonds": ["O–O at 1.483 Å"], "its_anions": [{"atom": "O", "its_metals_(and_how_many_O_each_has)": "Ga at 2.00 Å (4 O), Zn at 2.04 Å (4 O), Zn at 2.09 Å (4 O)", "Bader_charge_e": -0.75}, {"atom": "O", "its_metals_(and_how_many_O_each_has)": "In at 2.09 Å (6 O), In at 2.38 Å (6 O)", "Bader_charge_e": -0.68}]}, "end_over_the_start_eV": {"r²SCAN": 0.24, "HSE06": 0.23, "DD-PBE0": 0.2, "HISS": 0.11, "HSE06, relaxed": 0.23}, "barrier_eV": {"r²SCAN": 1.03, "HSE06": 1.43, "DD-PBE0": 1.49, "HISS": 1.66, "HSE06, relaxed": 1.42}, "barrier's_range_across_methods": {"eV": 0.63, "percent_of_their_mean": 45}, "zero-point_change_eV": -0.03, "rates": {"100 °C": {"prefactor_THz": 17.0, "log10_of_the_rate_per_second": {"r²SCAN": -0.7, "HSE06": -6.1, "DD-PBE0": -6.9, "HISS": -9.2, "HSE06, relaxed": -6.0}, "range_in_decades": 8.5}, "250 °C": {"prefactor_THz": 15.0, "log10_of_the_rate_per_second": {"r²SCAN": 3.2, "HSE06": -0.6, "DD-PBE0": -1.2, "HISS": -2.8, "HSE06, relaxed": -0.5}, "range_in_decades": 6.1}, "400 °C": {"prefactor_THz": 14.0, "log10_of_the_rate_per_second": {"r²SCAN": 5.4, "HSE06": 2.4, "DD-PBE0": 2.0, "HISS": 0.7, "HSE06, relaxed": 2.5}, "range_in_decades": 4.7}}}], "barriers_of_the_other_hops_that_were_found,_in_r²SCAN_at_the_lower_cutoff_eV": [1.32, 1.33, 1.53, 1.53, 1.6, 1.81, 2.12], "notes": ["In r²SCAN, HSE06, DD-PBE0, HISS and relaxed HSE06, another charge's lowest form lies under the top of every hop that was found, so it may sooner change its charge in a film that has free electrons. Doing so in place may take more."]}], "note_on_the_runs": "A run of rough relaxations has up to four, with the time of all and the steps of the longest.", "run_times": ["rough r²SCAN relaxations of a search, in our DFT code, 15 runs (169 atoms): 402 to 2,388 s each on 4 vCPUs (AMD EPYC, Intel Xeon).", "rough r²SCAN bands, with their saddles and descents, in our DFT code, 40 runs (169 atoms): 241 to 4,644 s each on 4 vCPUs (AMD EPYC, Intel Xeon).", "r²SCAN saddle search and single point, in our DFT code, 3 runs (169 atoms): 262 to 806 s each on 8 vCPUs (AMD EPYC, Intel Xeon).", "single points in HSE06, DD-PBE0, HISS, with the search for lower states, in our DFT code, 6 runs (169 atoms): 39 to 69 s each on one H100.", "HSE06 saddle search and single point, in our DFT code, 3 runs (169 atoms): 32 to 42 s each on one H100.", "r²SCAN relaxation and single point, in our DFT code, 3 runs (169 atoms): 292 to 750 s each on 8 vCPUs (Intel Xeon).", "HSE06 relaxation and single point, in our DFT code, 3 runs (169 atoms): 24 to 27 s each on one H100.", "the whole cell's rough r²SCAN force constants, by finite differences, in our DFT code, 5 runs (169 atoms): 195 to 280 s each on one H100."]}